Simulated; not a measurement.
{"series": "Ordered monolayers: R = benzyl; R–SH → RS* + H*", "what_changes": "the face", "about": "These values are gathered from the members' own records, and the series may have further members that aren't given here. A pair of members is compared in the methods that have both. The methods disagree on it if two put it in opposite orders, each by more than any stated margin, and it's otherwise too close to tell if one is within that margin. Signs are counted likewise. A percentage is null where the mean size is within the margin. Agreement between methods doesn't show that they're right.", "quantities": [{"quantity": "the energy of the equation, per molecule, in eV", "methods_and_checks": ["Plane-wave PAW DFT in VASP 6.6.1, at 0 K with no vibrations. rev-vdW-DF2 relaxed the structures, and r²SCAN+rVV10, optB88-vdW and BEEF-vdW are single points on those. Each member's value is that of its density nearest to close packing, of up to three, leaving out any so crowded that a sparser layer is over 0.1 eV lower per molecule and lower even per area, and if possible any with an unbound molecule. Its note gives that density, which also moves its values. These calculations missed our marks against measured monolayers, as their changes of work function are off by 69 to 87%, mostly too negative, and their energies are unchecked. A second, harder search of 55 random layers found a packing over 0.1 eV lower for 3 of them, by up to 0.3 eV (16%). It moved their changes of work function, which depend strongly on the packing, by about 0.14 eV (12%) on average, and by up to 1.6 eV."], "members": [{"member": "bare AlN(10-10)", "note": "At 4.32 molecules per nm².", "rev-vdW-DF2": -3.32, "r²SCAN+rVV10": -3.52, "optB88-vdW": -3.53, "BEEF-vdW": -3.0}, {"member": "bare Cu₂O(111)", "note": "At 4.84 molecules per nm². The molecules have pulled 2 Cu a cell out of the face, so they may go on to etch it.", "rev-vdW-DF2": -1.99, "r²SCAN+rVV10": -2.16, "optB88-vdW": -2.18, "BEEF-vdW": -1.59}, {"member": "bare GaN(10-10)", "note": "At 4.06 molecules per nm².", "rev-vdW-DF2": -3.07, "r²SCAN+rVV10": -3.3, "optB88-vdW": -3.3, "BEEF-vdW": -2.73}, {"member": "bare anatase TiO₂(101)", "note": "At 5.17 molecules per nm². Protons moved as it relaxed. In each cell the molecules have given 1 to the face, where by the equation they give 2. The values are of the relaxed structure.", "rev-vdW-DF2": -0.93, "r²SCAN+rVV10": -1.1, "optB88-vdW": -1.17, "BEEF-vdW": -0.37}, {"member": "bare monoclinic HfO₂(-111)", "note": "At 4.58 molecules per nm². Protons moved as it relaxed. In each cell the molecules have given 1 to the face, where by the equation they give 2. The values are of the relaxed structure.", "rev-vdW-DF2": -1.54, "r²SCAN+rVV10": -1.72, "optB88-vdW": -1.75, "BEEF-vdW": -1.01}, {"member": "bare monoclinic HfO₂(001)", "note": "At 3.79 molecules per nm².", "rev-vdW-DF2": -1.77, "r²SCAN+rVV10": -2.04, "optB88-vdW": -1.97, "BEEF-vdW": -1.12}, {"member": "bare monoclinic WO₃(001)", "note": "At 3.69 molecules per nm². Protons moved as it relaxed. In each cell the molecules have given none to the face, where by the equation they give 2. The values are of the relaxed structure.", "rev-vdW-DF2": -1.36, "r²SCAN+rVV10": -1.43, "optB88-vdW": -1.59, "BEEF-vdW": -0.93}, {"member": "bare monoclinic ZrO₂(-111)", "note": "At 4.51 molecules per nm². Protons moved as it relaxed. In each cell the molecules have given 1 to the face, where by the equation they give 2. The values are of the relaxed structure.", "rev-vdW-DF2": -1.47, "r²SCAN+rVV10": -1.64, "optB88-vdW": -1.69, "BEEF-vdW": -0.97}, {"member": "bare rutile SnO₂(110)", "note": "At 4.66 molecules per nm². The layer closes the slab's gap, so electrons pass between the molecules and the slab. These functionals' gaps are too small, so the change of work function may be far off: for a thiol on SnO₂ that transfer made about 1 eV (40%) of it.", "rev-vdW-DF2": -1.64, "r²SCAN+rVV10": -1.82, "optB88-vdW": -1.85, "BEEF-vdW": -1.08}, {"member": "bare rutile TiO₂(110)", "note": "At 3.49 molecules per nm². Protons moved as it relaxed. In each cell the molecules have given 1 to the face, where by the equation they give 2. The values are of the relaxed structure.", "rev-vdW-DF2": -1.27, "r²SCAN+rVV10": -1.4, "optB88-vdW": -1.49, "BEEF-vdW": -0.82}, {"member": "bare wurtzite ZnO(10-10)", "note": "At 3.98 molecules per nm².", "rev-vdW-DF2": -2.22, "r²SCAN+rVV10": -2.39, "optB88-vdW": -2.44, "BEEF-vdW": -1.94}, {"member": "bare α-Al₂O₃(0001)", "note": "At 5.11 molecules per nm².", "rev-vdW-DF2": -1.78, "r²SCAN+rVV10": -1.9, "optB88-vdW": -2.02, "BEEF-vdW": -1.41}], "agreement": {"margin": 0.1, "all methods": {"on_each_member's_sign": {"agree": 12, "disagree": 0}, "on_each_pair's_order": {"agree": 58, "disagree": 1, "too_close_to_tell": 7}}, "r²SCAN+rVV10 against rev-vdW-DF2": {"on_each_member's_sign": {"agree": 12, "disagree": 0}, "on_each_pair's_order": {"agree": 61, "disagree": 0, "too_close_to_tell": 5}, "mean_difference": -0.172, "mean_absolute_difference_as_percent_of_the_mean_size": 9.2, "mean_absolute_difference_in_changes_between_members_as_percent_of_their_mean_size": 7.2}, "optB88-vdW against rev-vdW-DF2": {"on_each_member's_sign": {"agree": 12, "disagree": 0}, "on_each_pair's_order": {"agree": 61, "disagree": 0, "too_close_to_tell": 5}, "mean_difference": -0.218, "mean_absolute_difference_as_percent_of_the_mean_size": 11.7, "mean_absolute_difference_in_changes_between_members_as_percent_of_their_mean_size": 2.3}, "BEEF-vdW against rev-vdW-DF2": {"on_each_member's_sign": {"agree": 12, "disagree": 0}, "on_each_pair's_order": {"agree": 59, "disagree": 0, "too_close_to_tell": 7}, "mean_difference": 0.449, "mean_absolute_difference_as_percent_of_the_mean_size": 24.1, "mean_absolute_difference_in_changes_between_members_as_percent_of_their_mean_size": 17.1}}}, {"quantity": "the change of work function, in eV", "methods_and_checks": ["Plane-wave PAW DFT in VASP 6.6.1, at 0 K with no vibrations. rev-vdW-DF2 relaxed the structures, and r²SCAN+rVV10, optB88-vdW and BEEF-vdW are single points on those. Each member's value is that of its density nearest to close packing, of up to three, leaving out any so crowded that a sparser layer is over 0.1 eV lower per molecule and lower even per area, and if possible any with an unbound molecule. Its note gives that density, which also moves its values. These calculations missed our marks against measured monolayers, as their changes of work function are off by 69 to 87%, mostly too negative, and their energies are unchecked. A second, harder search of 55 random layers found a packing over 0.1 eV lower for 3 of them, by up to 0.3 eV (16%). It moved their changes of work function, which depend strongly on the packing, by about 0.14 eV (12%) on average, and by up to 1.6 eV."], "members": [{"member": "bare AlN(10-10)", "note": "At 4.32 molecules per nm².", "rev-vdW-DF2": -0.33, "r²SCAN+rVV10": -0.26, "optB88-vdW": -0.32, "BEEF-vdW": -0.2}, {"member": "bare Cu₂O(111)", "note": "At 4.84 molecules per nm². The molecules have pulled 2 Cu a cell out of the face, so they may go on to etch it.", "rev-vdW-DF2": -1.47, "r²SCAN+rVV10": -1.48, "optB88-vdW": -1.48, "BEEF-vdW": -1.36}, {"member": "bare GaN(10-10)", "note": "At 4.06 molecules per nm².", "rev-vdW-DF2": -0.91, "r²SCAN+rVV10": -0.85, "optB88-vdW": -0.89, "BEEF-vdW": -0.77}, {"member": "bare anatase TiO₂(101)", "note": "At 5.17 molecules per nm². Protons moved as it relaxed. In each cell the molecules have given 1 to the face, where by the equation they give 2. The values are of the relaxed structure.", "rev-vdW-DF2": -1.22, "r²SCAN+rVV10": -1.18, "optB88-vdW": -1.23, "BEEF-vdW": -1.19}, {"member": "bare monoclinic HfO₂(-111)", "note": "At 4.58 molecules per nm². Protons moved as it relaxed. In each cell the molecules have given 1 to the face, where by the equation they give 2. The values are of the relaxed structure.", "rev-vdW-DF2": -0.82, "r²SCAN+rVV10": -0.77, "optB88-vdW": -0.82, "BEEF-vdW": -0.75}, {"member": "bare monoclinic HfO₂(001)", "note": "At 3.79 molecules per nm².", "rev-vdW-DF2": -1.57, "r²SCAN+rVV10": -1.55, "optB88-vdW": -1.56, "BEEF-vdW": -1.5}, {"member": "bare monoclinic WO₃(001)", "note": "At 3.69 molecules per nm². Protons moved as it relaxed. In each cell the molecules have given none to the face, where by the equation they give 2. The values are of the relaxed structure.", "rev-vdW-DF2": -2.01, "r²SCAN+rVV10": -2.03, "optB88-vdW": -2.02, "BEEF-vdW": -1.98}, {"member": "bare monoclinic ZrO₂(-111)", "note": "At 4.51 molecules per nm². Protons moved as it relaxed. In each cell the molecules have given 1 to the face, where by the equation they give 2. The values are of the relaxed structure.", "rev-vdW-DF2": -1.27, "r²SCAN+rVV10": -1.25, "optB88-vdW": -1.26, "BEEF-vdW": -1.2}, {"member": "bare rutile SnO₂(110)", "note": "At 4.66 molecules per nm². The layer closes the slab's gap, so electrons pass between the molecules and the slab. These functionals' gaps are too small, so the change of work function may be far off: for a thiol on SnO₂ that transfer made about 1 eV (40%) of it.", "rev-vdW-DF2": -2.74, "r²SCAN+rVV10": -2.4, "optB88-vdW": -2.75, "BEEF-vdW": -2.59}, {"member": "bare rutile TiO₂(110)", "note": "At 3.49 molecules per nm². Protons moved as it relaxed. In each cell the molecules have given 1 to the face, where by the equation they give 2. The values are of the relaxed structure.", "rev-vdW-DF2": -1.22, "r²SCAN+rVV10": -1.21, "optB88-vdW": -1.22, "BEEF-vdW": -1.15}, {"member": "bare wurtzite ZnO(10-10)", "note": "At 3.98 molecules per nm².", "rev-vdW-DF2": -0.64, "r²SCAN+rVV10": -0.53, "optB88-vdW": -0.63, "BEEF-vdW": -0.5}, {"member": "bare α-Al₂O₃(0001)", "note": "At 5.11 molecules per nm².", "rev-vdW-DF2": 0.93, "r²SCAN+rVV10": 1.09, "optB88-vdW": 0.95, "BEEF-vdW": 1.04}], "agreement": {"margin": 0.3, "all methods": {"on_each_member's_sign": {"agree": 11, "disagree": 0, "too_close_to_tell": 1}, "on_each_pair's_order": {"agree": 54, "disagree": 0, "too_close_to_tell": 12}}, "r²SCAN+rVV10 against rev-vdW-DF2": {"on_each_member's_sign": {"agree": 11, "disagree": 0, "too_close_to_tell": 1}, "on_each_pair's_order": {"agree": 54, "disagree": 0, "too_close_to_tell": 12}, "mean_difference": 0.0708, "mean_absolute_difference_as_percent_of_the_mean_size": 6.0, "mean_absolute_difference_in_changes_between_members_as_percent_of_their_mean_size": 9.9}, "optB88-vdW against rev-vdW-DF2": {"on_each_member's_sign": {"agree": 12, "disagree": 0}, "on_each_pair's_order": {"agree": 55, "disagree": 0, "too_close_to_tell": 11}, "mean_difference": 0.00333, "mean_absolute_difference_as_percent_of_the_mean_size": 0.8, "mean_absolute_difference_in_changes_between_members_as_percent_of_their_mean_size": 1.3}, "BEEF-vdW against rev-vdW-DF2": {"on_each_member's_sign": {"agree": 11, "disagree": 0, "too_close_to_tell": 1}, "on_each_pair's_order": {"agree": 54, "disagree": 0, "too_close_to_tell": 12}, "mean_difference": 0.0933, "mean_absolute_difference_as_percent_of_the_mean_size": 7.4, "mean_absolute_difference_in_changes_between_members_as_percent_of_their_mean_size": 4.9}}}]}